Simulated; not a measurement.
{"series": "Adsorption of the radicals CH3, NH2, OH and F on bare amorphous InGaZnO₄", "what_changes": "the element", "about": "These values are gathered from the members' own records, and the series may have further members that aren't given here. A pair of members is compared in the methods that have both. The methods disagree on it if two put it in opposite orders, each by more than any stated margin, and it's otherwise too close to tell if one is within that margin. Signs are counted likewise. A percentage is null where the mean size is within the margin. Agreement between methods doesn't show that they're right.", "quantities": [{"quantity": "adsorption energy, in eV", "methods_and_checks": ["Plane-wave PAW DFT, with one adsorbate in a periodic slab's cell. A learned potential proposed the poses, r²SCAN+rVV10 relaxed the best, and the other functionals took its lowest structure, which they relaxed again on metals and left as it was elsewhere, so another form may be lower in them. Each value is for the lowest structure found in which the adsorbate stays whole, counted from the clean slab and the free adsorbate, and is negative for binding. A member that reacted in every start, or in effect in its lowest structure, is missing. Reactions weren't searched for and no barrier was calculated, so a member with no remark on a lower product may be only metastable too. Members can also differ in their cell, as each one's coverage shows, and unlike surfaces in their slab's thickness and in how fully they're ended."], "members": [{"member": "NH2", "note": "0.9 per nm²; N bonded to the surface's Zn at 1.99 Å; its class is unchecked against measurements; its own record has a doubt", "r²SCAN+rVV10": -1.47, "rev-vdW-DF2": -1.6, "RPBE-D3": -1.5, "HSE06-D3": -1.03}, {"member": "OH", "note": "0.9 per nm²; O bonded to the surface's Zn at 1.94 Å; its class is unchecked against measurements; its own record has a doubt", "r²SCAN+rVV10": -1.94, "rev-vdW-DF2": -2.06, "RPBE-D3": -1.83, "HSE06-D3": -1.34}, {"member": "F", "note": "0.9 per nm²; F bonded to the surface's Ga at 1.80 Å, reaching below the outermost atoms; its class is unchecked against measurements", "r²SCAN+rVV10": -2.83, "rev-vdW-DF2": -2.81, "RPBE-D3": -2.49, "HSE06-D3": -2.43, "ωB97M-V": -2.38}], "agreement": {"margin": 0.05, "all methods": {"on_each_member's_sign": {"agree": 3, "disagree": 0}, "on_each_pair's_order": {"agree": 3, "disagree": 0}}, "rev-vdW-DF2 against r²SCAN+rVV10": {"on_each_member's_sign": {"agree": 3, "disagree": 0}, "on_each_pair's_order": {"agree": 3, "disagree": 0}, "mean_difference": -0.0767, "mean_absolute_difference_as_percent_of_the_mean_size": 4.3, "mean_absolute_difference_in_changes_between_members_as_percent_of_their_mean_size": 11.0}, "RPBE-D3 against r²SCAN+rVV10": {"on_each_member's_sign": {"agree": 3, "disagree": 0}, "on_each_pair's_order": {"agree": 3, "disagree": 0}, "mean_difference": 0.14, "mean_absolute_difference_as_percent_of_the_mean_size": 7.7, "mean_absolute_difference_in_changes_between_members_as_percent_of_their_mean_size": 27.2}, "HSE06-D3 against r²SCAN+rVV10": {"on_each_member's_sign": {"agree": 3, "disagree": 0}, "on_each_pair's_order": {"agree": 3, "disagree": 0}, "mean_difference": 0.48, "mean_absolute_difference_as_percent_of_the_mean_size": 23.1, "mean_absolute_difference_in_changes_between_members_as_percent_of_their_mean_size": 14.7}}}]}